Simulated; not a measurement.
{"series": "Wet etching by water, helped by H₃PO₄, with 3 further water molecules: Si(NH₂)₂ in a ring of NH and SiH₂", "what_changes": "the ring's size", "about": "These values are gathered from the members' own records, and the series may have further members that aren't given here. A pair of members is compared in the methods that have both. The methods disagree on it if two put it in opposite orders, each by more than any stated margin, and it's otherwise too close to tell if one is within that margin. Signs are counted likewise. A percentage is null where the mean size is within the margin. Agreement between methods doesn't show that they're right.", "quantities": [{"quantity": "the free-energy barrier at 25 °C, in kJ/mol, as the largest rise from the separate reactants, their complex or an intermediate", "methods_and_checks": ["Each cluster is a free molecule, whose name gives the bond that breaks after a dash, or as atoms 1 and 2 of its SMILES, and one step's rate isn't a film's etch rate. The functionals' values are def2-TZVPD single points by PySCF 2.15.1, in SMD water unless another continuum is named, on B3LYP-D4's structures, which a learned potential proposed, and with B3LYP-D4's vibrations. Any CCSD(T) is Psi4 1.11's DLPNO, with MP2's correction to the basis limit and ωB97M-V's solvation. The separate reactants are the cluster alone, and the etchant with its waters, each at 1 mol/L but for water, which is pure. Every method's barrier is along the path whose top is the lowest found by ωB97M-V, though it may start from a minimum beside that path, and every method's highest free energy is on that same path, which needn't be the lowest by the other methods. These calculations missed their check against measurements. ωB97M-V's barriers are 13 kJ/mol (17%) off on average for molecules in water, and order 49 of 53 clearly different pairs rightly, but its differences are about as far off as the measured ones are large. Against films' etch rates it's 27 kJ/mol (30%) off for Si, Ge and their compounds, and 44 (54%) too low for metals' oxides. It orders only 24 of 35 clear pairs of films rightly, and wrongly makes nitride faster than silica in dilute HF, and Ge slower than Si in H₂O₂.", "Water's own path also runs in such a bath, so a barrier above water's doesn't mean that this etchant slows the step."]}, {"quantity": "the path's highest free energy above the separate reactants at 25 °C, in kJ/mol", "methods_and_checks": ["Each cluster is a free molecule, whose name gives the bond that breaks after a dash, or as atoms 1 and 2 of its SMILES, and one step's rate isn't a film's etch rate. The functionals' values are def2-TZVPD single points by PySCF 2.15.1, in SMD water unless another continuum is named, on B3LYP-D4's structures, which a learned potential proposed, and with B3LYP-D4's vibrations. Any CCSD(T) is Psi4 1.11's DLPNO, with MP2's correction to the basis limit and ωB97M-V's solvation. The separate reactants are the cluster alone, and the etchant with its waters, each at 1 mol/L but for water, which is pure. Every method's barrier is along the path whose top is the lowest found by ωB97M-V, though it may start from a minimum beside that path, and every method's highest free energy is on that same path, which needn't be the lowest by the other methods. These calculations missed their check against measurements. ωB97M-V's barriers are 13 kJ/mol (17%) off on average for molecules in water, and order 49 of 53 clearly different pairs rightly, but its differences are about as far off as the measured ones are large. Against films' etch rates it's 27 kJ/mol (30%) off for Si, Ge and their compounds, and 44 (54%) too low for metals' oxides. It orders only 24 of 35 clear pairs of films rightly, and wrongly makes nitride faster than silica in dilute HF, and Ge slower than Si in H₂O₂.", "Water's own path also runs in such a bath, so a barrier above water's doesn't mean that this etchant slows the step."], "members": [{"member": "Si(NH₂)₂–NH in the ring Si(NH₂)₂NH(SiH₂NH)", "ωB97M-V": 7.9, "PBE0-D3(BJ)": 1.3, "r²SCAN-D4": 1.8, "LC-ωPBE-D3(BJ)": 2.1, "ωB97M-V in C-PCM": 18.2}, {"member": "Si(NH₂)₂–NH in the ring Si(NH₂)₂NH(SiH₂NH)₂", "ωB97M-V": 25.9, "PBE0-D3(BJ)": 20.3, "r²SCAN-D4": 22.9, "LC-ωPBE-D3(BJ)": 17.5, "ωB97M-V in C-PCM": 44.0}, {"member": "Si(NH₂)₂–NH in the ring Si(NH₂)₂NH(SiH₂NH)₃", "ωB97M-V": 21.8, "PBE0-D3(BJ)": 16.2, "r²SCAN-D4": 19.0, "LC-ωPBE-D3(BJ)": 12.8, "ωB97M-V in C-PCM": 41.2}], "agreement": {"margin": 4.0, "all methods": {"on_each_member's_sign": {"agree": 2, "disagree": 0, "too_close_to_tell": 1}, "on_each_pair's_order": {"agree": 2, "disagree": 0, "too_close_to_tell": 1}}, "PBE0-D3(BJ) against ωB97M-V": {"on_each_member's_sign": {"agree": 2, "disagree": 0, "too_close_to_tell": 1}, "on_each_pair's_order": {"agree": 3, "disagree": 0}, "mean_difference": -5.93, "mean_absolute_difference_as_percent_of_the_mean_size": 32.0, "mean_absolute_difference_in_changes_between_members_as_percent_of_their_mean_size": 5.6}, "r²SCAN-D4 against ωB97M-V": {"on_each_member's_sign": {"agree": 2, "disagree": 0, "too_close_to_tell": 1}, "on_each_pair's_order": {"agree": 2, "disagree": 0, "too_close_to_tell": 1}, "mean_difference": -3.97, "mean_absolute_difference_as_percent_of_the_mean_size": 21.4, "mean_absolute_difference_in_changes_between_members_as_percent_of_their_mean_size": 18.3}, "LC-ωPBE-D3(BJ) against ωB97M-V": {"on_each_member's_sign": {"agree": 2, "disagree": 0, "too_close_to_tell": 1}, "on_each_pair's_order": {"agree": 3, "disagree": 0}, "mean_difference": -7.73, "mean_absolute_difference_as_percent_of_the_mean_size": 41.7, "mean_absolute_difference_in_changes_between_members_as_percent_of_their_mean_size": 17.8}, "ωB97M-V in C-PCM against ωB97M-V": {"on_each_member's_sign": {"agree": 3, "disagree": 0}, "on_each_pair's_order": {"agree": 2, "disagree": 0, "too_close_to_tell": 1}, "mean_difference": 15.9, "mean_absolute_difference_as_percent_of_the_mean_size": 86.0, "mean_absolute_difference_in_changes_between_members_as_percent_of_their_mean_size": 50.6}}}]}